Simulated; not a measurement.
{"reaction": "Ru(chd)(CO)2 + HI → RuH(chd)I(CO)2", "what": "Oxidative addition in the gas: the metal inserts into the I–H bond of HI.", "abbreviations": {"chd": "1,3-cyclohexadiene, C6H8"}, "about": "One reaction of two uncharged molecules in the gas. The first is a precursor for atomic layer or chemical vapour deposition, a fragment of one or the product of its earlier exchanges, and the other a co-reactant, etchant, by-product or radical that it may meet. Such reactions run where doses overlap, and are only analogues of those on a surface. The reaction was listed by rule, so the same pair may react faster in another way, and its molecules may never have been made. Each is taken as a monomer, though some, such as BH3 and many of Al's, dimerise. Formulas show which atoms are joined, and no multiple bonds.", "method": {"program": "PySCF 2.15.1, in Gaussian basis sets with density fitting. Elements beyond Kr have scalar-relativistic core potentials, and lighter ones no relativity.", "search": "The learned potential OrbMol-v2 searched each molecule's shapes, conformers and spins. It sought the path from random guesses with the bonds half made, and by drawing the free molecules together, and followed each saddle down on both sides. Isomers of one complex are taken to interconvert freely.", "structures": "The lowest few forms of each molecule and the lowest path's saddles were relaxed in ωB97X-D3(BJ), in def2-TZVP with def2-SVP on C and H. So were that path's intermediates, and the reactants' complex and the deepest one where the potential binds them by over 34 kJ/mol, in one whole spin. That functional also gave the harmonic vibrations (by finite differences), the dipoles, the Mayer bond orders and the Hirshfeld charges, whose free atoms are spherical, spin-restricted Hartree–Fock ones.", "energies": "Single points on those structures in def2-TZVPD, with no counterpoise correction. ωB97M-V is the main method, and each molecule has the spin that is lowest in it. Open shells are unrestricted, and so is a singlet saddle, pair's complex or molecule with a partly filled d shell, where ωB97X-D3(BJ) finds that lower. Those states were tested for stability only in that functional, from which the others start. The d⁰ molecules of Cr, Ru and Os were tested too, unless a doubt says otherwise, but are taken as open shells only where all four functionals prefer that by 8 kJ/mol or more, since exact exchange favours it. Other singlet molecules are restricted and untested. r²SCAN has no exact exchange, and usually puts barriers too low. Spin–orbit coupling is left out, but for the levels of free O, OH and halogen atoms, which are from separate first-order PBE0 runs in our DFT code.", "thermal_terms": "Ideal gases at 1 bar, of rigid rotors with unscaled harmonic vibrations, each in one conformer. The entropy of modes under about 100 cm⁻¹ is damped by Grimme's formula. All the methods share these terms.", "rates": "Transition-state theory from the free reactants over each saddle, with Eckart's tunnelling. That is in series with their meeting, as hard spheres 5 Å across, and with the products' parting, by detailed balance with such a meeting (or for a single product, with its falling apart at kT/h). They're forward rates, in the limit of high pressure, with any complex in a steady state. An error of 10 kJ/mol changes one eightfold at 300 °C. The shared entropies' error can be tenfold too, and isn't in the spread."}, "known_errors": ["Against measurements on small molecules, ωB97M-V missed three of our five marks. Its reaction enthalpies are off by 7 kJ/mol on average (8%) in 27 cases with no transition metal, which passed, and by 20 (24%) in 14 with one, which missed. Its 16 rates of abstraction are off threefold on average, which passed. Its 12 other rates are off twentyfold, and their changes between like cases by 106%, which missed. The worst are its only two of transition metals: Ti(NMe2)4 with NH3 is ten million times too slow, for no known reason, and Fe(CO)4 with H2, which changes spin, 20,000 times too fast. Its 20 activation energies are off by 7 kJ/mol (42%), which missed. In that order CCSD(T), which lacks that Ti case, is off by 6%, 16%, elevenfold, eightfold and 21%. Four more cases have no calculated rate. Nearly all the rates are of silanes and germanes, and none is of Mo, W, Ru, Rh or Ir, nor of an exchange between centres, a silylation, an addition to an oxo or a transfer of O.", "In 47 random cases with a rate, most of them small, a separate search from other random starts gave one over ten times higher in 1 (2%), by 300,000 times, and over ten times lower in 2.", "DFT refines only the potential's lowest saddle for a stage, unless that fails. "], "molecules": {"Ru(chd)(CO)2": {"spin": "singlet", "charges_e": ["Ru +0.30"], "dipole_D": 2.56, "symmetry_number": 1}, "HI": {"spin": "singlet", "reacting_bonds": ["I–H 1.61 Å, order 0.99"], "charges_e": ["I -0.06"], "dipole_D": 0.51, "symmetry_number": 1}, "RuH(chd)I(CO)2": {"spin": "singlet", "reacting_bonds": ["Ru–I 2.73 Å, order 0.82", "Ru–H 1.58 Å, order 0.78"], "charges_e": ["Ru +0.29"], "dipole_D": 5.53, "symmetry_number": 1}}, "the_parted_bond_in_the_product": "I–H 4.20 Å, order 0.02", "reaction_enthalpy_at_298_K_kJ_mol": {"ωB97M-V": -148.7, "PW6B95-D3(BJ)": -139.4, "PBE0-D3(BJ)": -142.4, "r²SCAN-D4": -137.5, "range": "11.2 kJ/mol, 8% of their mean size", "signs": "agree"}, "of_which_zero_point_kJ_mol": 12.7, "reaction_entropy_at_298_K_J_mol_K": -162.9, "ωB97M-V_reaction_free_energy_at_1_bar_kJ_mol": {"100 °C": -87.6, "200 °C": -70.9, "300 °C": -54.3, "400 °C": -37.7}, "paths": [{"whole_spin": "singlet", "tries": 80, "path": "The lowest found. A lower one may exist.", "stages": [{"no_barrier": "On the potential the free reactants can fall together into the product with no barrier. ωB97X-D3(BJ) single points at 27 places on that approach, from +4 to -143 kJ/mol over those molecules in their lowest spins, show none over 4 kJ/mol, though one between two of them wouldn't show, and that functional and basis tend to bind more than ωB97M-V does."}], "lowest_complexes_found": [{"what": "the reactants' complex", "enthalpy_over_the_free_reactants_at_298_K_kJ_mol": {"ωB97M-V": -65.1, "PW6B95-D3(BJ)": -59.7, "PBE0-D3(BJ)": -67.2, "r²SCAN-D4": -60.8, "range": "7.5 kJ/mol, 12% of their mean size", "signs": "agree"}, "entropy_at_298_K_J_mol_K": -141.1, "parting": ["I–H 1.62 Å, order 0.95"], "forming": ["Ru–I 2.69 Å, order 0.54", "Ru–H 3.50 Å, order 0.00"], "charge_on_the_first_reactants_atoms_e": -0.17}]}], "rates": {"no_saddle": "The methods enter only by the reaction's free energy, so their agreement says nothing of the rate's error.", "°C": [100, 200, 300, 400], "log10_rate_constant_cm3_per_molecule_and_s": {"hard spheres": [-9.6, -9.6, -9.5, -9.5]}, "ωB97M-V_log10_chance_per_collision": [0.0, 0.0, 0.0, 0.0], "ωB97M-V_limited_at_300_°C_by": "the reactants' meeting, so this is only a ceiling, and the need to line up can make the real rate far lower"}, "doubts": ["A single product has to lose its energy in collisions, so at a reactor's low pressure the rate can be far lower, or the product may fall apart in another way.", "Some of these results are doubtful; see the notes after them."], "notes_on_the_results": {"doubts": ["In ωB97X-D3(BJ) RuH(chd)I(CO)2 has a singlet form at least 20 kJ/mol lower, in which a new C–H bond has formed, so it may not last.", "The product's values are for its lowest isomer, whose new ligands are 152° apart. The path may end in a higher isomer that has them side by side, and no way between the two was sought."]}, "run_times": ["search over shapes, conformers and spins, with the learned potential OrbMol-v2, 3 runs (2 to 21 atoms): 7 to 163 s each on 4 vCPUs (AMD EPYC, Intel Xeon).", "ωB97X-D3(BJ) relaxations and vibrations, and single points in four functionals, in PySCF (19 atoms): 1,998 s on 8 vCPUs (AMD EPYC).", "ωB97X-D3(BJ) relaxations and vibrations, and single points in four functionals, in PySCF (2 atoms): 11 s on 4 vCPUs (AMD EPYC).", "ωB97X-D3(BJ) relaxations and vibrations, and single points in four functionals, in PySCF (21 atoms): 2,993 s on 16 vCPUs (AMD EPYC).", "search for a reaction's path, with the learned potential OrbMol-v2 (21 atoms): 598 s on 16 vCPUs (AMD EPYC).", "ωB97X-D3(BJ) single points along a path, in PySCF (21 atoms): 851 s on 16 vCPUs (AMD EPYC).", "ωB97X-D3(BJ) relaxation of a complex, its vibrations, and single points in four functionals, in PySCF (21 atoms): 2,419 s on 16 vCPUs (AMD EPYC)."]}